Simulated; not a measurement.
{"formula": "Cs5CuPoO2", "space_group": "P4/mmm", "property": "effective masses", "method": {"name": "r²SCAN+rVV10 without spin–orbit coupling or phonons, as the bare bands' conductivity masses, averaged over each edge's carriers at 300 K", "program": "The DFT code and BoltzTraP2 26.3.1"}, "notes": ["A carrier's mass is the harmonic mean over directions.", "The distance to the next band is the least at one k-point, among the states within 0.1 eV of the edge.", "Spin–orbit coupling on its heavy atoms can change the masses markedly.", "The remaining notes are on the crystal's structure and ground state.", "Nearly all the compounds of Po from which the hull is built are copies of like elements' compounds, so a missing competing phase is likelier than usual.", "r²SCAN+rVV10 puts Cu's and Ag's filled d levels too high, so such a compound's gap is typically 0.6 to 1.1 eV too narrow, and can close."], "caution": "Some of these results are doubtful; see the notes after them.", "structure": {"cell": {"a": 5.944, "c": 9.496}, "sites": [["Cs", "1a", 0, 0, 0], ["Cs", "4i", 0, 0.5, 0.278], ["Cu", "1b", 0, 0, 0.5], ["Po", "1c", 0.5, 0.5, 0], ["O", "2g", 0, 0, 0.3122]], "relaxed_in": "r²SCAN+rVV10", "starting_structure": "a guess, made by putting other elements into another crystal's structure, with its cell estimated from like compounds, by learned potentials and a fit to DFT's volumes"}, "values": {"electron_mass_mₑ": 0.57, "electron_masses_by_direction_mₑ": {"in the ab plane": 0.75, "along c": 0.39}, "electron_density_of_states_mass_mₑ": 0.56, "effective_density_of_conduction_states_at_300_K_per_cm3": 1.1e+19, "conduction_bottom_at": "Γ", "distance_to_the_next_conduction_band_eV": 1.13, "hole_mass_mₑ": 2.9, "hole_masses_by_direction_mₑ": {"in the ab plane": 2.0, "along c": 41}, "hole_density_of_states_mass_mₑ": 8.8, "effective_density_of_valence_states_at_300_K_per_cm3": 6.6e+20, "valence_top_at": "Z", "distance_to_the_next_valence_band_eV": 0.0}, "ground_state": {"method": "r²SCAN+rVV10", "program": "dft", "energy_above_hull_meV_per_atom": 0, "magnetic_order": "none"}, "notes_on_the_results": {"notes": ["Two bands meet at the valence top, to within 5 meV.", "The gap of these bands, 0.66 eV, is well under HSE06's with spin–orbit coupling, 1.77, so their edges may be other states than the real ones, or have other shapes."], "on_the_method": {"known_error": "These bands' gap is far from HSE06's, which our tests don't cover, and a light band's mass can then be off by a factor of two or more."}}, "run_times": {"this_property": ["r²SCAN+rVV10 single point with band energies, 3 runs (9 atoms, 64 k-points): from 38 s (bands at 1 k-point) to 72 s (bands at 39 k-points) on 4 vCPUs (Intel Xeon), summing to 2.8 min.", "r²SCAN+rVV10 single point with band energies, 4 runs (9 atoms, 64 k-points): from 15 s to 44 s (both of those: bands at 320 k-points) on 16 vCPUs, summing to 99 s.", "BoltzTraP2, band interpolation and Boltzmann transport (9 atoms, 3 bands, 387 irreducible k-points): 7 s on 4 vCPUs (Intel Xeon).", "Together these used 38 vCPU-minutes."]}}